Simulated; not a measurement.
{"formula": "Ba5In5Si", "space_group": "P-6m2", "property": "orbital make-up of the electronic states", "method": {"name": "r²SCAN, with Löwdin's projections of the states", "program": "our DFT code", "known_error": "In our tests on 61 crystals, our DFT code and VASP agreed within 0.05 eV on a centre and 1 point on a share nine times in ten, but another choice of orbitals often changes a share by 10 to 60% of itself, and typically moves a centre by 0.1 eV, or by 0.3 for an early metal's d and 0.7 for a metal's p."}, "notes": ["Our DFT code projects the states on free atoms' orbitals, made orthogonal by Löwdin's method, and our own script averages over energy, so counts and shares are approximate.", "A shell's centre is the mean energy of the middle 80% of its filled states, over all its element's atoms, and its marks are the means around their 10% and 90% points. Its count includes its share of the bonds, so a formally empty shell has one too.", "Energies are from the Fermi level, and states are counted down to −17 eV. A shell may have gaps between its marks, so its centre is a mean and needn't be a level. Weight in a distant band can pull a mark far out, and the centre too.", "Densities of states are of both spins, and are converged to about 5%, except beside narrow peaks and in dips. Those at the Fermi level are averaged over about 0.1 eV, so beside a steep edge they take in its tail.", "The rest of the states lies in shells that aren't named, such as most elements' outer s, or in no orbital, as between the atoms. Most metals' empty p shells aren't projected on, so their neighbours' counts and shares take in part of that weight.", "The empty d shell of Ba is projected on for the shares, and not for the counts.", "The d shell of Ba is wide enough to take in part of the neighbours' states, so its weight at the Fermi level can be too high.", "These states are calculated without spin–orbit coupling, which would split Ba 5p and In 5p."], "values": {"filled_shells": {"Ba 5p": {"electrons_per_atom": 6.0, "centre_eV": -14.22, "lower_mark_eV": -14.8, "upper_mark_eV": -13.8}, "In 5s": {"electrons_per_atom": 1.3, "centre_eV": -5.24, "lower_mark_eV": -8.1, "upper_mark_eV": -2.4}, "In 5p": {"electrons_per_atom": 2.6, "centre_eV": -2.17, "lower_mark_eV": -7.5, "upper_mark_eV": -0.4}, "Si 3p": {"electrons_per_atom": 4.0, "centre_eV": -0.71, "lower_mark_eV": -1.3, "upper_mark_eV": -0.3}}, "states_at_the_fermi_level_per_eV_per_atom": 0.38, "mean_states_per_eV_per_atom_in_ranges_from_the_fermi_level": {"−1.5 to 0 eV": 0.81, "−0.3 to 0 eV": 0.58, "0 to 0.3 eV": 0.28, "0 to 1.5 eV": 0.56}, "shares_at_the_fermi_level_percent": {"Ba 5d": 39, "In 5p": 39, "Si 3p": 14, "In 5s": 3, "the rest": 6}, "states_at_the_fermi_level_per_eV_per_atom_of_its_element": {"Ba 5d": 0.33, "In 5s": 0.021, "In 5p": 0.33, "Si 3p": 0.57}}, "structure": {"cell": {"a": 6.268, "c": 11.438}, "sites": [["Ba", "1a", 0, 0, 0], ["Ba", "2h", "1/3", "2/3", 0.3143], ["Ba", "2i", "2/3", "1/3", 0.1957], ["In", "2g", 0, 0, 0.301], ["In", "3k", 0.8247, 0.1753, 0.5], ["Si", "1c", "1/3", "2/3", 0]], "relaxed_in": "r²SCAN", "starting_structure": "a guess, made by putting other elements into a structure that a learned potential had relaxed, and scaling its cell"}, "ground_state": {"method": "r²SCAN", "program": "our DFT code", "energy_above_hull_meV_per_atom": 86, "magnetic_order": "none"}, "notes_on_the_results": {"notes": ["Within 1.5 eV of the Fermi level the density of states, per eV and atom and averaged over about 0.1 eV, is highest (1.07) at −1.05 eV. It stays above half of that from −1.43 to −0.08 eV. Within 1.5 eV of the Fermi level it is lowest (0.18) at +0.35 eV."]}, "run_times": {"this_property": ["Our DFT code, r²SCAN single point with density of states, 2 runs (11 atoms, 147 k-points, 864-point k-mesh for the density of states): 41 to 43 s each on 16 vCPUs (AMD EPYC).", "Of these, the runs added for the analysis of the shells (methods run: r²SCAN) used 11 vCPU-minutes.", "Of these, the runs added for the analysis of the Fermi level (methods run: r²SCAN) used 11 vCPU-minutes.", "A calculation may also rest on runs that weren't added for it."]}}